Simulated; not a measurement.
{"property": "binding of a point defect to a dislocation", "host": "Au", "host_structure": "fcc", "dislocation": "1/2⟨110⟩ edge dislocation", "burgers_vector": "1/2⟨110⟩, 2.89 Å long", "line": "⟨112⟩", "glide_plane": "{111}", "defect": "interstitial F", "series": ["Interstitials at the 1/2⟨110⟩ edge dislocation in Au, by defect", "Interstitial F at the dislocations of Au, by dislocation", "Interstitial F at the 1/2⟨110⟩ edge dislocation in fcc elements, by host"], "definition": "The defect's energy in the perfect crystal less that at its best place found at the core, each over the same cell without it, so that a positive value means attraction. The defect is defined by the atoms added and removed, and may take any shape.", "cell": "A periodic cell of 744 atoms, 10.0 Å long along the line, has two straight dislocations of opposite sign. Each lies 26 Å from the nearest other, and the cell was strained to cancel its mean normal stresses across the line, which leaves shear stresses of up to 0.5 GPa. Like dislocations repeat every 45 Å on a glide plane, which makes a split or spread core narrower than a lone one. One dislocation takes the defect.", "method": "Plane-wave PAW DFT in our DFT code, at 0 K, with no vibrations or spin–orbit coupling. Every run has a cutoff of 330 eV (the middle of its fade, and below the program's default for many elements), with our DFT code's larger frozen core for Au, and Gaussian smearing of 0.25 eV. PBEsol relaxed the structures, at its own lattice. The values in r²SCAN and RPBE are single points on those, scaled to each one's own volume. Each supercell's energy follows our DFT code's search for lower electronic states, magnetic ones included. The reference is a perfect supercell of 288 atoms with the same length along the line. Forces are under 0.02 eV/Å, with the atoms over 12 Å across the line from the defect held, on a 1×1×2 k-mesh that is shifted by a quarter step. Half-shifted meshes of 2×2×6 and 3×3×6 in the two cells, run from the same moments with no new search, change PBEsol's binding by -0.04 eV, which is added to each method's value. They also decide between places within 0.08 eV.", "search": "At the core the learned potential PET-MAD made 72 relaxations, from unlike hollows and other places and from random leaps. DFT relaxed 3 structures: the lowest of those. The perfect crystal was searched likewise, with 2 in DFT.", "known_errors": "This kind of calculation narrowly missed its check against measurements. r²SCAN gave 9 of 13 bindings within a factor of 1.5 (median error 18%), while H in Al, N in Fe, O in Ta and Ag in Al were 36 to 70% too weak. Differences between like cases had 13 of 16 signs right, but a median error of 53%, where 50% was allowed. That covers only the hosts Al, Fe, Ni, Cu, Ag, Ta and W. In a test with embedded-atom potentials, this cell bound a vacancy 16% more strongly in Al and 26% more strongly in Cu than a cell over twice as wide. In 5 DFT repeats, a line at least half as long again changed the binding by 0.015 eV (3%) on average. In 11 random cases, a search twice as wide and from another seed changed none by over 0.03 eV (3%). On nine bindings in Al, Cu, Mo and W, eight of them in smaller cells, r²SCAN in VASP differed by 0.012 eV (2%) on average, and by at most 0.035 eV (9%). On 27 in Al, Nb and Ta it differed by 0.029 eV (4%) on average, and most for Fe, whose moments differed too: by 0.12 eV (14%) in Ta, and by 0.23 eV in Nb, where our DFT code found no binding. In 58 tests of r²SCAN, PBEsol and RPBE on small cells, these settings gave forces within 0.5% of those at 600 eV with the default cores.", "binding_energy_eV": {"PBEsol": 1.01, "r²SCAN": 0.9, "RPBE": 0.84}, "agreement": "All find attraction. They span 0.17 eV, or 19% of their mean size.", "by_place": {"about": "PBEsol's binding at each unlike place that it relaxed, on the relaxations' mesh, plus the finer meshes' change of the best place's binding. So the other rows can be 0.1 eV off.", "columns": ["x from the core's middle (Å)", "y", "the clean site's volume (% over the crystal's)", "nearest atoms", "binding (eV)"], "rows": [[0.0, 1.5, 2.9, "5 Au at 2.35–2.58 Å", 1.01], [-1.7, 1.5, 3.1, "5 Au at 2.32–2.60 Å", 1.0], [-3.4, 1.6, 3.4, "5 Au at 2.28–2.65 Å", 0.97]]}, "structures_in_PBEsol": {"about": "Of the main states. Atoms are given in Å from the guest, with z along the line, and at the core y normal to {111}. The crystal's nearest neighbours are 2.89 Å apart. An interstitial's clean site is the six nearest atoms of the clean cell. A Löwdin charge depends on its basis, and suits only a comparison of the two places.", "clean_core": {"atoms_unlike_the_crystal's_by_common_neighbour_analysis_in_5.00_ang_of_line": {"hcp": 10, "other": 9}}, "at_the_core": {"ang_from_the_core's_middle": 1.5, "side": "away from the extra half-plane (stretched)", "clean_site's_Voronoi_volume_percent_over_the_crystal's": 2.9, "nearest_atoms": "5 Au at 2.35–2.58 Å", "host_atoms_that_moved_over_0.3_bonds": 0, "Lowdin_charge_e": -0.62, "moment_added_to_the_cell_muB": 0.0, "atoms": ["F 0.00 0.00 0.00", "Au 0.03 -0.07 2.35", "Au 0.02 2.36 0.01", "Au -2.16 -0.09 -0.98", "Au 2.18 -0.09 -0.97", "Au 0.02 -2.54 0.48", "Au 0.01 -0.05 -3.13", "Au -1.33 -2.47 -2.04", "Au 1.37 -2.47 -2.04", "Au -3.15 0.01 1.80", "Au 3.16 0.00 1.81", "Au -1.56 2.19 -2.49", "Au 1.59 2.18 -2.49", "Au -2.71 -2.43 0.51", "Au -1.53 2.22 2.53", "Au 2.75 -2.44 0.51", "Au 1.57 2.23 2.54", "Au -3.08 2.28 0.04", "Au 3.11 2.27 0.05", "Au -1.36 -2.42 2.97", "Au 1.40 -2.43 2.97"]}, "in_the_perfect_crystal": {"nearest_atoms": "4 Au at 2.22–2.23 Å", "host_atoms_that_moved_over_0.3_bonds": 0, "Lowdin_charge_e": -0.61, "moment_added_to_the_cell_muB": 0.0, "atoms": ["F 0.00 0.00 0.00", "Au -0.01 0.76 -2.08", "Au 1.81 0.76 1.03", "Au -1.82 0.76 1.02", "Au 0.00 -2.23 0.01", "Au -0.01 0.61 3.27", "Au 1.42 -1.75 -2.48", "Au 2.86 -1.75 0.01", "Au -1.43 -1.75 -2.49", "Au 2.87 0.60 -1.65", "Au 1.44 -1.74 2.49", "Au -2.87 -1.76 0.01", "Au -1.45 -1.75 2.49", "Au -0.01 2.95 1.64", "Au -2.88 0.60 -1.65", "Au 1.44 2.95 -0.84", "Au -1.45 2.95 -0.84"]}}, "run_times": ["PBEsol relaxation of the host alone in the dipole's cell, with a search for lower electronic states, in our DFT code (744 atoms): 308 s on one H100.", "a search of a defect's sites and shapes, with the learned potential PET-MAD, 2 runs (288 to 744 atoms): 273 to 454 s each on 16 vCPUs (Intel Xeon).", "PBEsol relaxation of the defect in the dipole's cell, with a search for lower electronic states, in our DFT code, 3 runs (745 atoms): 242 to 259 s each on one H100.", "PBEsol single point of the host alone in the dipole's cell, on a finer mesh, in our DFT code (744 atoms): 249 s on one H100.", "PBEsol single point of the defect in the dipole's cell, on a finer mesh, in our DFT code, 3 runs (745 atoms): 149 to 246 s each on one H100.", "r²SCAN single point of the defect in the dipole's cell, with a search for lower electronic states, in our DFT code (745 atoms): 346 s on one H100.", "r²SCAN single point of the host alone in the dipole's cell, with a search for lower electronic states, in our DFT code (744 atoms): 338 s on one H100.", "RPBE single point of the defect in the dipole's cell, with a search for lower electronic states, in our DFT code (745 atoms): 210 s on one H100.", "RPBE single point of the host alone in the dipole's cell, with a search for lower electronic states, in our DFT code (744 atoms): 200 s on one H100.", "PBEsol relaxation of the host alone in the perfect supercell, with a search for lower electronic states, in our DFT code (288 atoms): 30 s on one H100.", "PBEsol relaxation of the defect in the perfect supercell, with a search for lower electronic states, in our DFT code, 2 runs (289 atoms): 33 to 41 s each on one H100.", "PBEsol single point of the host alone in the perfect supercell, on a finer mesh, in our DFT code (288 atoms): 30 s on one H100.", "PBEsol single point of the defect in the perfect supercell, on a finer mesh, in our DFT code (289 atoms): 31 s on one H100.", "r²SCAN single point of the defect in the perfect supercell, with a search for lower electronic states, in our DFT code (289 atoms): 44 s on one H100.", "r²SCAN single point of the host alone in the perfect supercell, with a search for lower electronic states, in our DFT code (288 atoms): 42 s on one H100.", "RPBE single point of the defect in the perfect supercell, with a search for lower electronic states, in our DFT code (289 atoms): 31 s on one H100.", "RPBE single point of the host alone in the perfect supercell, with a search for lower electronic states, in our DFT code (288 atoms): 31 s on one H100."]}